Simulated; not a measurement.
{"material": "F-43m BP(110) on F-43m YNiSb(110)", "family": "junctions of semiconductors and insulators", "design": {"substrate": "YNiSb", "film": "BP", "fit": 1}, "method": "One abrupt interface between two stoichiometric slabs in vacuum, at 0 K, with the film strained to the substrate. Indices are on the axes of each space group's standard setting. Each crystal was relaxed beforehand in r²SCAN+rVV10 in VASP. The learned potential PET-MAD ranked its faces and endings, and with D3 chose the arrangement, and but for magnetic metals and some other magnets set the film's thinning and inner displacements and each slab's far face, which DFT holds as they are. r²SCAN+rVV10 in our DFT code (PAW, 480 eV, dipole correction) relaxed up to 6 Å on each side of the interface, and the same atoms of each slab alone, for up to three pairs of endings. The values are those of the pair with the highest work of separation less the cost of its two cuts, which is the potential's less what the bare slabs gain in DFT. Band edges are those of the unstrained bulk crystals in HSE06, plus any spin–orbit shift from r²SCAN in VASP, lined up by the atoms' potentials in each slab's middle, and followed to the interface along any field there.", "check_against_measurements": {"summary": "The valence offsets were compared with published measurements on 103 pairs, whatever face was measured, and the conduction offsets on 40, many of them derived from measured gaps. They were 0.91 and 0.93 eV off (root mean square). Half of the valence offsets were within 0.38 eV, but 19 missed by over 1 eV, and the worst by 3.9 eV. Sorted afterwards, those with a face that is said to be made neutral by a partly filled plane, or with a warning of a field, did no better than predicting no change, and those with a gap of over 6 eV were about 1.2 eV off. The work and the dipole are unchecked. About a fifth of the library was added after this comparison: most of its magnets, ordered alloys and semimetals, every crystal of over 24 atoms, and those with Pr, Nd or a noble gas.", "properties": {"valence offset": {"bar": "missed, with a mean error in a change of 0.92 eV, against a bar of 0.35 and 1.76 for predicting no change", "least_change_taken_as_resolved": "0.95 eV"}, "conduction offset": {"bar": "missed, with a mean error in a change of 0.70 eV, against a bar of 0.35 and 1.42 for predicting no change", "least_change_taken_as_resolved": "0.95 eV"}}}, "known_limit": "Our DFT code often warns that a k-mesh, which is shifted off Γ, lacks the crystal's symmetry. For 107 bulk crystals with that warning, the HSE06 gaps were within 0.1 eV of VASP's. Its effect on the slabs is untested.", "warnings": ["Nothing tests how far the two crystals would react in time, or whether this interface could be grown. Other faces, endings or oxygen contents can give very different values."], "substrate": {"formula": "YNiSb", "space_group": "F-43m", "lattice_lengths_A": [6.312, 6.312, 6.312], "face": "(110)", "cells_in_the_ending": 1, "outer_planes_before_relaxing": "YNiSb, YNiSb at 2.2 Å", "on_the_relaxed_bare_face": "each element's outermost atom lies at a depth of 0.0 Å for Sb, 0.1 Å for Y and 0.3 Å for Ni", "hse06_gap_eV": 0.4, "r2scan_rvv10_gap_without_spin_orbit_coupling_eV": 0.4, "spin_orbit_coupling_included": true, "bare_ionisation_energy_eV": 3.8, "bare_electron_affinity_eV": 3.4}, "film": {"formula": "BP", "space_group": "F-43m", "lattice_lengths_A": [4.527, 4.527, 4.527], "face": "(110)", "cells_in_the_ending": 1, "outer_planes_before_relaxing": "BP, BP at 1.6 Å", "on_the_relaxed_bare_face": "each element's outermost atom lies at a depth of 0.0 Å for P and 0.5 Å for B", "note": "The lattice lengths are the unstrained crystal's, and the bare levels the strained film's.", "hse06_gap_eV": 1.95, "r2scan_rvv10_gap_without_spin_orbit_coupling_eV": 1.38, "spin_orbit_coupling_included": false, "bare_ionisation_energy_eV": 5.97, "bare_electron_affinity_eV": 4.02}, "fit": "2 cells of BP(110) on 1 of YNiSb(110), with [001] along [1-10], in 28.2 Å² and 86 atoms; the film is strained by −1.4% and −1.4% in the plane and +0.6% along its normal", "values": {"valence_offset_eV": -0.32, "conduction_offset_eV": 1.23, "work_of_separation_J_per_m2": 2.08, "shortest_distance_across_A": 2.16, "interface_dipole_eV": 1.84, "alignment": "straddling (type I), with the lower conduction edge in YNiSb and the higher valence edge in YNiSb"}, "standard_errors": {}, "definitions": {"valence_offset_eV": "The film's valence edge less the substrate's.", "conduction_offset_eV": "The film's conduction edge less the substrate's.", "work_of_separation_J_per_m2": "The energy to part the interface into two relaxed slabs, with the film still strained.", "shortest_distance_across_A": "The shortest distance between an atom of the substrate and one of the film.", "interface_dipole_eV": "How far joining raises the film's levels against the substrate's, from where a common vacuum level puts them."}, "search": ["the learned potential PET-MAD, with D3's dispersion, relaxed 32 placings, and has a work of separation of 2.16 J/m² for this one", "YNiSb ends, before relaxing and in one cell of its face, in YNiSb, YNiSb at 2.2 Å", "BP ends, before relaxing and in one cell of its face, in BP, BP at 1.6 Å"], "other_endings": [], "bonding": "shortest distance across 2.16 Å (P–Ni, the film's atom first); contacts within 1.17 times their covalent radii and 0.7 Å of both atoms' shortest: P–Ni 3.5 per nm² at 2.16 Å, B–Ni 3.5 per nm² at 2.33 Å, B–Sb 3.5 per nm² at 2.49 Å, B–Y 3.5 per nm² at 2.56 Å, P–Y 7.1 per nm² at 2.80–3.19 Å", "structure": {"cell_A": [[4.463, 0.0, 0.0], [0.0, 6.312, 0.0], [0.0, 0.0, 57.6]], "symbols": "Y Ni Sb Y Ni Sb Y Ni Sb Y Ni Sb Y Ni Sb Y Ni Sb Y Ni Sb Y Ni Sb Y Ni Sb Y Ni Sb B P B P B P B P B P B P B P B P B P B P B P B P B P B P B P B P B P B P B P B P B P B P B P B P B P B P B P B P", "substrate_atoms": 30, "positions_from_the_learned_potential_A": [[2.23, 3.2, 7.28], [4.46, 1.51, 7.47], [2.23, 0.06, 7.22], [0.0, 6.31, 9.53], [2.23, 4.71, 9.52], [4.46, 3.17, 9.51], [2.23, 3.16, 11.76], [0.0, 1.58, 11.76], [2.23, 0.0, 11.76], [0.0, 0.0, 13.99], [2.23, 4.73, 13.99], [0.0, 3.16, 13.99], [2.23, 3.16, 16.22], [0.0, 1.58, 16.22], [2.23, 0.0, 16.22], [0.0, 0.0, 18.45], [2.23, 4.73, 18.45], [0.0, 3.16, 18.45], [2.23, 3.16, 20.68], [0.0, 1.58, 20.68], [2.23, 0.0, 20.68], [0.01, 6.31, 22.91], [2.23, 4.74, 22.9], [4.46, 3.15, 22.89], [2.22, 3.16, 25.08], [4.45, 1.6, 25.11], [2.25, 0.0, 25.17], [0.07, 0.19, 27.43], [2.26, 4.71, 27.44], [4.45, 3.26, 27.28], [0.83, 3.93, 49.9], [4.35, 2.36, 50.38], [3.31, 2.36, 48.63], [2.2, 3.93, 48.61], [1.07, 3.93, 46.99], [4.41, 2.36, 47.0], [3.31, 2.36, 45.39], [2.18, 3.93, 45.39], [1.08, 3.93, 43.78], [4.42, 2.36, 43.78], [3.31, 2.36, 42.17], [2.18, 3.93, 42.17], [1.08, 3.93, 40.56], [4.42, 2.36, 40.56], [3.31, 2.36, 38.95], [2.18, 3.93, 38.95], [1.08, 3.93, 37.34], [4.42, 2.36, 37.34], [3.31, 2.36, 35.73], [2.18, 3.93, 35.73], [1.08, 3.94, 34.13], [4.42, 2.36, 34.13], [3.3, 2.35, 32.53], [2.18, 3.94, 32.52], [1.03, 3.92, 30.94], [4.42, 2.34, 30.93], [3.33, 2.37, 29.34], [2.22, 3.93, 29.45], [0.83, 0.78, 49.9], [4.35, 5.51, 50.38], [3.31, 5.51, 48.63], [2.2, 0.78, 48.61], [1.07, 0.78, 46.99], [4.41, 5.51, 47.0], [3.31, 5.51, 45.39], [2.18, 0.78, 45.39], [1.08, 0.78, 43.78], [4.42, 5.51, 43.78], [3.31, 5.51, 42.17], [2.18, 0.78, 42.17], [1.08, 0.78, 40.56], [4.42, 5.51, 40.56], [3.31, 5.51, 38.95], [2.18, 0.78, 38.95], [1.08, 0.78, 37.34], [4.42, 5.51, 37.34], [3.31, 5.51, 35.73], [2.18, 0.78, 35.73], [1.07, 0.78, 34.13], [4.42, 5.51, 34.12], [3.32, 5.51, 32.51], [2.19, 0.77, 32.53], [1.1, 0.8, 30.93], [4.43, 5.53, 30.87], [3.18, 5.52, 29.43], [2.16, 0.81, 29.23]], "relaxed_positions_A": [[2.23, 3.2, 7.28], [4.46, 1.51, 7.47], [2.23, 0.06, 7.22], [0.0, 6.31, 9.53], [2.23, 4.71, 9.52], [4.46, 3.17, 9.51], [2.23, 3.16, 11.76], [0.0, 1.58, 11.76], [2.23, 0.0, 11.76], [0.0, 0.0, 13.99], [2.23, 4.73, 13.99], [0.0, 3.16, 13.99], [2.23, 3.16, 16.22], [0.0, 1.58, 16.22], [2.23, 0.0, 16.22], [0.0, 0.0, 18.45], [2.23, 4.73, 18.45], [0.0, 3.16, 18.45], [2.23, 3.16, 20.68], [0.0, 1.58, 20.68], [2.23, 0.0, 20.68], [0.02, 6.29, 22.92], [2.25, 4.72, 22.91], [4.47, 3.14, 22.9], [2.24, 3.11, 25.1], [4.48, 1.54, 25.14], [2.27, -0.05, 25.17], [0.14, 0.12, 27.47], [2.27, 4.65, 27.41], [4.46, 3.2, 27.28], [0.78, 3.99, 49.92], [4.3, 2.41, 50.41], [3.26, 2.41, 48.66], [2.16, 3.99, 48.63], [1.03, 3.99, 47.01], [4.37, 2.41, 47.03], [3.26, 2.41, 45.42], [2.14, 3.99, 45.42], [1.03, 3.99, 43.81], [4.37, 2.41, 43.81], [3.26, 2.41, 42.2], [2.14, 3.99, 42.2], [1.03, 3.99, 40.59], [4.37, 2.41, 40.59], [3.26, 2.41, 38.98], [2.14, 3.99, 38.98], [1.03, 3.99, 37.37], [4.37, 2.41, 37.37], [3.26, 2.41, 35.76], [2.14, 3.99, 35.76], [1.03, 3.99, 34.15], [4.37, 2.41, 34.15], [3.25, 2.41, 32.55], [2.14, 4.0, 32.54], [0.98, 3.98, 30.96], [4.37, 2.4, 30.96], [3.3, 2.43, 29.36], [2.18, 3.97, 29.46], [0.78, 0.83, 49.92], [4.3, 5.57, 50.41], [3.26, 5.57, 48.66], [2.16, 0.83, 48.63], [1.03, 0.83, 47.01], [4.37, 5.57, 47.03], [3.26, 5.57, 45.42], [2.14, 0.83, 45.42], [1.03, 0.83, 43.81], [4.37, 5.57, 43.81], [3.26, 5.57, 42.2], [2.14, 0.83, 42.2], [1.03, 0.83, 40.59], [4.37, 5.57, 40.59], [3.26, 5.57, 38.98], [2.14, 0.83, 38.98], [1.03, 0.83, 37.37], [4.37, 5.57, 37.37], [3.26, 5.57, 35.76], [2.14, 0.83, 35.76], [1.03, 0.83, 34.16], [4.37, 5.57, 34.14], [3.27, 5.57, 32.52], [2.14, 0.83, 32.55], [1.04, 0.85, 30.96], [4.38, 5.57, 30.87], [3.13, 5.57, 29.37], [2.11, 0.88, 29.3]], "largest_force_eV_per_A": 0.043}, "run_times": ["structure search with the learned potential PET-MAD and D3 (86 atoms): 264 s on 16 vCPUs (AMD EPYC).", "r²SCAN+rVV10 potentials and edges of a bulk crystal in our DFT code, 2 runs (2 to 3 atoms): 6 to 7 s each on 16 vCPUs (Intel Xeon).", "HSE06 band edges of a bulk crystal in our DFT code, 2 runs (2 to 3 atoms): 7 s each on 16 vCPUs (AMD EPYC, Intel Xeon).", "r²SCAN+rVV10 relaxation of a slab in our DFT code, 3 runs (30 to 86 atoms): 76 to 398 s each on 16 vCPUs (Intel Xeon).", "r²SCAN+rVV10 single point of a slab in our DFT code, 3 runs (30 to 86 atoms): 33 to 136 s each on 16 vCPUs (Intel Xeon)."]}